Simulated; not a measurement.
{"formula": "Zr3Mn2Ga", "space_group": "P4/mmm", "property": "plasma frequency and Fermi velocity", "method": {"name": "r²SCAN", "program": "The DFT code and BoltzTraP2 26.3.1", "known_error": "In our tests on 28 metals, its plasma frequencies missed the measured ones by 13% in the median and were mostly too high, most of all in the magnets Fe and FeSn, at 1.7 and 2.6 times the measured."}, "notes": ["BoltzTraP2 interpolated the bands from 432 irreducible k-points. The sums over the Fermi surface are at 300 K, without spin–orbit coupling. The plasma frequency is Drude's, unscreened. All electrons are taken to have one mean free path λ, which isn't calculated. Correlations that make electrons heavier are left out.", "These are the figures of the magnetic order that is given, and can change much with that order.", "The remaining notes are on the crystal's structure and ground state.", "r²SCAN can give a metal moments that are too large, or that the real one lacks, and can choose the wrong order.", "r²SCAN's large moments on Mn made several metals' volumes over 5% too large in our tests."], "caution": "The crystal's structure or ground state is in some doubt; see the notes after the results.", "structure": {"cell": {"a": 3.081, "c": 11.92}, "sites": [["Zr", "1a", 0, 0, 0], ["Zr", "2g", 0, 0, 0.3355], ["Mn", "2h", 0.5, 0.5, 0.1673], ["Ga", "1d", 0.5, 0.5, 0.5]], "relaxed_in": "r²SCAN", "starting_structure": "a guess, made by putting other elements into a known structure and scaling its cell"}, "values": {"plasma_frequency_eV": 2.48, "rms_fermi_velocity_1e5_m_per_s": 2.69, "resistivity_times_mean_free_path_1e-16_ohm_m2": 24.3, "lowest_plasma_frequency_eV": 1.82, "highest_plasma_frequency_eV": 2.74, "resistivity_times_mean_free_path_along_best_axis_1e-16_ohm_m2": 20.1, "resistivity_times_mean_free_path_along_worst_axis_1e-16_ohm_m2": 41.2}, "ground_state": {"method": "r²SCAN", "program": "dft", "energy_above_hull_meV_per_atom": 142, "magnetic_order": "antiferromagnetic"}, "notes_on_the_results": {"notes": ["The plasma frequency is 2.74 eV in the ab plane and 1.82 along c, with a root mean square of 2.48. On their own k-mesh, these sums have 0.61 states per eV and atom at the Fermi level.", "The resistivity times λ is 20.1 × 10⁻¹⁶ Ω m² in the ab plane and 41.2 along c, with a harmonic mean of 24.3.", "The remaining notes are on the crystal's structure and ground state.", "The crystal's relaxation moved far from the starting structure."]}, "run_times": {"this_property": ["r²SCAN single point with band energies, 5 runs (6 atoms, 768 k-points, spin-polarised): from 14 s (bands at 84 k-points) to 23 s (bands at 320 k-points) on 16 vCPUs (AMD EPYC), summing to 1.7 min.", "BoltzTraP2, band interpolation and Boltzmann transport, 3 runs (6 atoms, 10 bands): from 5 s (84 irreducible k-points) to 8 s (432 irreducible k-points) on 4 vCPUs (Intel Xeon), summing to 18 s.", "Together these used 28 vCPU-minutes."]}}